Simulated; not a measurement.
{"title": "Diffusion of Au through CsCl-type RuSi, as an interstitial", "series": ["Au in silicides, between the sites", "Guests in CsCl-type RuSi, between the sites"], "method": "Plane-wave PAW DFT in our DFT code, in a neutral periodic cell of the ideal crystal, of fixed size, at 0 K, with no zero-point energy or spin–orbit coupling. The learned potential PET-OMat-S 1.0 proposed starting structures, and gives none of the values. r²SCAN relaxed them with quicker settings: a 2×2×2 k-mesh, a smearing of 0.2 eV, coarser grids, larger cores for a host's late metals, and plane waves that fade out around 390 eV. r²SCAN's energies are single points at those structures, on a 6×6×6 mesh (interpolated from a coarser one) with that cutoff at 450 eV and a search for lower electronic and magnetic states, and are extrapolated from a smearing of 0.1 eV to none. PBEsol, RPBE and optB86b-vdW gave single points on the coarse mesh, with spin only where r²SCAN has moments and with those structures stretched to each one's own lattice, and take r²SCAN's correction for the mesh.", "search": "The potential found 10 forms and tried 81 paths between them. r²SCAN then made 37 relaxations, screened the saddles that could matter by single points, and made 26 climbing-image elastic bands, from bent starts. No saddle's vibrations were calculated. The search lets the guest push out a host atom that stays near, but adds no other defect to the ideal crystal. This is diffusion through the perfect lattice, while in a real film grain boundaries are often much faster.", "definitions": "The migration barrier is the highest saddle of the lowest path found on which the guest can travel without end, over the defect's lowest form. The highest saddle over the guest's own element is the solution energy plus the barrier. The guest comes from face-centred cubic Au. A relaxation volume is by how much the defect would swell a free crystal, and directions are on the conventional cell's three axes.", "known_errors": "Interstitials' barriers in compounds haven't been checked against measurements. In tests, a final mesh 1.6 times as dense moved 9 barriers by 0.01 eV on average (0.4% of their size, and 0.03 eV at most), and 21 vacancies' formation energies by 0.03 eV on average (1.4% of their size, and 0.13 eV at most). Cells of twice the size moved 14 barriers by 0.09 eV on average (3.0% of their size, and 0.39 eV at most), and 12 vacancies' formation energies by 0.07 eV on average (2.3% of their size, and 0.29 eV at most). VASP in our DFT code's place moved 7 barriers by 0.01 eV on average (0.3% of their size, and 0.02 eV at most), and 4 vacancies' formation energies by 0.01 eV on average (0.3% of their size, and 0.02 eV at most). The search can miss a lower path or form. Of 53 routes that a test searched again, twice as hard and with other potentials, 4 ended with a saddle or a resting form over 0.1 eV lower, and 2 with one that much higher, by up to 23% of the barrier. ", "host": {"name": "CsCl-type RuSi", "structure": "CsCl type", "space_group": "Pm-3m (221)", "r²SCAN lattice constants, Å": [2.914, 2.914, 2.914], "r²SCAN bulk modulus, GPa": 279, "supercell": "108 sites, at least 12.36 Å from their images", "formation energy, eV per atom": {"r²SCAN": -0.65, "PBEsol": -0.71, "RPBE": -0.6, "optB86b-vdW": -0.59}, "r²SCAN mean Bader charges, e": {"Ru": -0.78, "Si": 0.78}, "r²SCAN chemical potentials, in eV from the pure elements'": {"Si-rich": {"Ru": -1.3, "Si": 0.0}}}, "values": {"migration barrier, eV": {"r²SCAN": 1.15, "PBEsol": 1.11, "RPBE": 1.11, "optB86b-vdW": 1.1}, "solution energy, eV": {"r²SCAN": 8.67, "PBEsol": 8.47, "RPBE": 7.85, "optB86b-vdW": 7.9}, "highest saddle over the guest's own element, eV": {"r²SCAN": 9.82, "PBEsol": 9.57, "RPBE": 8.95, "optB86b-vdW": 9.0}, "directions": "That barrier is for travel in all three dimensions.", "agreement": "r²SCAN, PBEsol, RPBE and optB86b-vdW put the migration barrier from 1.10 to 1.15 eV, a spread of 4% of r²SCAN's value."}, "rates": {"about": "Each is log₁₀ of a rate in s⁻¹, as ν exp(−E/kT) with that functional's energy. ν is 2.5 THz, the frequency in a sine-shaped well of the limiting hop's r²SCAN height, length and mass. That leaves out the entropy and the number of equivalent hops, which can add two or more decades, and an error of 0.1 eV is 0.75 decades at 400 °C.", "one interstitial's passages over the highest saddle": {"100 °C": {"r²SCAN": -3.2, "PBEsol": -2.6, "RPBE": -2.6, "optB86b-vdW": -2.4}, "400 °C": {"r²SCAN": 3.8, "PBEsol": 4.1, "RPBE": 4.1, "optB86b-vdW": 4.2}, "800 °C": {"r²SCAN": 7.0, "PBEsol": 7.2, "RPBE": 7.2, "optB86b-vdW": 7.2}}}, "the lowest form, in r²SCAN": {"form": "The guest is on a site of Si, 0.18 Å from its centre. An atom of Si (2.6 Å from the guest) lies off the sites, 2.12 Å from an atom of Si.", "guest's nearest atoms' distances, Å": {"Si": [2.6, 2.72, 2.96, 3.0, 3.0, 3.0, 3.01], "Ru": [2.68, 2.68, 2.69, 2.69, 2.7, 2.7, 2.72, 2.72]}, "guest's moment, μB": 0.0, "relaxation volume, Å³": 30.3, "atoms around the guest (x y z from it, Å)": "Si 2.25 -1.29 0.00; Ru 1.36 1.66 -1.61; Ru 1.36 1.66 1.61; Ru 1.21 -1.43 1.93; Ru 1.21 -1.43 -1.93; Ru -1.68 -1.43 -1.55; Ru -1.68 -1.43 1.55; Si -0.05 -2.72 0.00; Ru -1.62 1.59 1.51; Ru -1.62 1.59 -1.51; Si 2.87 0.74 0.00; Si -0.19 0.15 2.99; Si -0.19 0.15 -2.99; Si -0.14 3.00 0.00; Si -3.01 0.06 0.00"}, "the highest saddle, in r²SCAN": {"on a hop in which": "an atom of Si moves 2.2 Å, the guest moves 1.68 Å and an atom of Si moves 1.17 Å", "guest's nearest atoms' distances, Å": {"Si": [2.24, 2.33], "Ru": [2.47, 2.47, 2.47, 2.47]}, "guest's moment, μB": 0.0, "relaxation volume, Å³": 34.6, "atoms around the guest (x y z from it, Å)": "Si -0.01 2.24 0.00; Si -0.01 -2.33 0.00; Ru 1.71 -0.56 -1.70; Ru 1.71 -0.56 1.70; Ru -1.72 -0.56 -1.69; Ru -1.71 -0.56 1.69; Si 0.00 0.83 -2.95; Si 0.00 0.84 2.95; Si 2.96 0.84 0.00; Si -2.97 0.84 0.00; Ru 1.59 2.36 -1.59; Ru 1.59 2.36 1.59; Ru -1.60 2.36 -1.59; Ru -1.60 2.36 1.59"}, "path": {"about": "Energies here are r²SCAN's with the quicker settings, over form A, which is the lowest with the final ones. These hops can be repeated without end, and each round advances the guest by 2.06 Å along [1 1 0] on average.", "forms": {"A": {"energy, eV": 0.0, "form": "The guest is on a site of Si, 0.18 Å from its centre. An atom of Si (2.6 Å from the guest) lies off the sites, 2.12 Å from an atom of Si."}, "B": {"energy, eV": 0.08, "form": "The guest is on a site of Si, 0.22 Å from its centre. Empty or shared site: Si (2.7 Å from the guest). An atom of Si (2.7 Å from the guest) lies off the sites, 2.13 Å from an atom of Si. An atom of Si (2.7 Å from the guest) lies off the sites, 2.13 Å from an atom of Si."}, "C": {"energy, eV": 0.99, "form": "The guest lies off the sites, 1.46 Å from the nearest. Empty or shared sites: Si (1.5 Å from the guest), Si (1.5 Å from the guest). An atom of Si lies off the sites, 2.21 Å from the guest. An atom of Si lies off the sites, 2.21 Å from the guest."}}, "hops": [{"from": "A", "to": "B", "in which": "an atom of Si moves 0.54 Å and an atom of Si moves 0.44 Å", "top, eV": 0.08}, {"from": "B", "to": "C", "in which": "an atom of Si moves 2.2 Å, the guest moves 1.68 Å and an atom of Si moves 1.17 Å", "top, eV": 1.0}, {"from": "C", "to": "B", "in which": "an atom of Si moves 2.2 Å, the guest moves 1.68 Å and an atom of Si moves 1.17 Å", "top, eV": 1.0}, {"from": "B", "to": "A", "in which": "an atom of Si moves 0.54 Å and an atom of Si moves 0.44 Å", "top, eV": 0.08}, {"from": "A", "to": "A", "in which": "an atom of Si moves 1.45 Å", "top, eV": 0.44}]}, "notes_on_the_results": {"doubts": ["With the quicker settings, which chose the path, r²SCAN's barrier was 1.00 eV."]}, "run_times": ["r²SCAN relaxation of the perfect supercell, in our DFT code (108 atoms): 90 s on 16 vCPUs (Intel Xeon).", "r²SCAN single points at the full cutoff, on the fine mesh with a search for lower electronic states, and on the coarse mesh, in our DFT code, 4 runs (108 to 109 atoms): 42 to 55 s each on one H100.", "single points in PBEsol, RPBE, optB86b-vdW, in our DFT code, 2 runs (108 to 109 atoms): 11 to 19 s each on one H100.", "relaxations of a reference crystal or molecule in each functional, in our DFT code, 8 runs (1 to 8 atoms): 6 to 14 s each on 8 vCPUs (AMD EPYC, Intel Xeon).", "a search for forms and paths with the learned potential PET-OMat-S 1.0, which only proposes structures (109 atoms): 2,885 s on 8 vCPUs (Intel Xeon).", "a stretch of the search for the lowest path, which is many r²SCAN relaxations and elastic bands, in our DFT code (109 atoms): 879 s on one H100."]}